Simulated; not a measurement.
{"what": "One H atom of 25 eV hits a free monolayer of h-BN, along the normal, as an ion from a plasma would", "aimed_at": "a point 0.1 Å from the highest B atom", "series": "Other records change one of the energy, the projectile, the angle, the aim and the surface.", "method": "Born–Oppenheimer dynamics on r²SCAN forces from plane-wave PAW DFT in VASP, at a cutoff of 400 eV, with the PAW files B_GW, N_GW_new and H_GW, the Γ point, Gaussian smearing of 0.08 eV and no dipole correction. Our script moved the atoms by velocity Verlet, with a varying time step. The slab was relaxed in r²SCAN, to forces of 0.01 eV/Å, and starts at rest, with no thermal or zero-point motion. The H arrives as a neutral atom with 25 eV far from the surface, and stands for an ion that has been neutralised on its way in. It starts spin-polarised, and the total spin is free to change. Atoms over 8.1 Å to the side of the first contact have a weak friction, which takes up what would have spread sideways, unless the projectile has touched them or they're off their sites. Spin-polarised states are tried as atoms come loose. They're also tried every 70 steps while a bond is broken. If a trial's state is lower, and the atom or group that gains the moment is loose, that gets the difference back as motion, having been pulled back by too high a state. Otherwise the difference is lost. Whatever comes clear of the slab is taken out of the cell, and its energy is corrected for the rest of its way by calculating it and the slab apart. The run ends 60 fs after the last atom had 1 eV or was on its way out, or at a limit of time or steps. It goes on for up to 510 fs after the hardest collision while a halogen, or a projectile heavier than He, is driven in and most of the energy is potential, since it may then rebound. If a bond has changed, or the slab has gained or lost an atom, it's then relaxed with its back held, which is a sudden quench.", "surface": "The sheet has the bulk crystal's lattice, and hangs free. The cell is B₇₅N₇₅, over 406 Å², and 0.0 Å thick.", "known_errors": "This is one trajectory, and no yield or mean. The first collision changes smoothly with the aim and the energy, but what leaves and what damage stays can change wholly with a shift of a few tenths of an Å, as a real surface's vibrations would bring. The surface is undamaged, where one under a plasma is soon disordered. The electrons stay in their ground state, so an ion's neutralisation energy and any heating of the electrons are left out. Along the part of its path that lies no more than 1 Å outside the slab, Lindhard and Scharff's formula puts the projectile's loss to them at 0.6 eV (2% of its energy), which is only a rough guide for so slow an atom, and ignores the slab's gap, which should lessen it. The usual cells' sizes and frictions were tested with the learned potential NEP89 and a ZBL repulsion, on 780 impacts of Ar at 25 to 75 eV on 13 surfaces, against cells of about 800 to 1,500 atoms, which for the amorphous ones were wider but no deeper. The projectile's fate was the same in 97%, and the energy that it kept differed by a mean 0.4% of the impact's. Where either cell lost an atom off its top, both lost as many in about 70%. The counts of broken bonds differed by 28% of their mean. The sheet has no substrate, which would stiffen it, and could catch or send back what passes through. This sort of impact hasn't been checked against measurements.", "depths": "Depths count down from the host's top, which is the highest atom of its own elements in the slab at rest, outside any loose molecule, and are negative above that. Bonds are judged by distance.", "first_atoms_near_the_line_of_flight_in_r²SCAN": [{"atom": "B", "depth_Å": 0.0, "off_the_line_by_Å": 0.1, "bonded_to": "3 N", "its_shortest_bond_Å": 1.44, "Bader_charge_e": 2.22}, {"atom": "N", "depth_Å": 0.0, "off_the_line_by_Å": 1.38, "bonded_to": "3 B", "its_shortest_bond_Å": 1.44, "Bader_charge_e": -2.21}, {"atom": "N", "depth_Å": 0.0, "off_the_line_by_Å": 1.41, "bonded_to": "3 B", "its_shortest_bond_Å": 1.44, "Bader_charge_e": -2.22}, {"atom": "N", "depth_Å": 0.0, "off_the_line_by_Å": 1.54, "bonded_to": "3 B", "its_shortest_bond_Å": 1.44, "Bader_charge_e": -2.22}], "outcome_in_r²SCAN": "The H is reflected, and keeps 18.98 eV (75.9% of its energy). Nothing else leaves within 142 fs. No bond is left broken or new.", "the_trajectory_in_r²SCAN": {"fs": 142, "steps": 137, "the_projectile's_greatest_depth_Å": -0.51, "its_closest_approaches_Å": {"B": 0.54, "N": 1.45}, "what_came_clear": [{"what": "H", "through": "the top", "clear_after_fs": 9, "kinetic_energy_far_away_eV": 18.98, "degrees_from_the_normal": 25, "turned_by_degrees": 155, "cost_of_the_rest_of_its_way_when_taken_out_eV": 0.04}], "greatest_kinetic_energy_of_one_of_the_slab's_atoms_eV": {"B": {"in_the_trajectory": 5.87, "from_a_head-on_collision_of_two_free_atoms": 7.8}, "N": {"in_the_trajectory": 0.81, "from_a_head-on_collision_of_two_free_atoms": 6.26}}, "where_the_energy_is_at_the_end_eV": {"the_motion_of_all_that_left": 18.98, "the_motion_of_all_that_stayed": 2.38, "potential_energy": 3.62, "taken_up_by_friction": 0.12, "lost_by_the_total's_error": -0.11}, "some_steps": {"columns": ["fs", "the projectile's depth, Å", "its kinetic energy, eV", "its nearest atom, Å", "the slab's kinetic energy, eV", "the potential energy, eV"], "rows": [[0.1, -2.81, 25.04, "B 2.81", 0.0, -0.04], [1.0, -2.18, 25.01, "B 2.18", 0.0, -0.01], [2.0, -1.55, 24.75, "B 1.55", 0.0, 0.24], [2.9, -0.92, 22.01, "B 0.93", 0.01, 2.92], [3.8, -0.51, 0.68, "B 0.54", 1.81, 22.78], [4.6, -0.72, 14.45, "B 0.85", 5.63, 4.91], [5.7, -1.29, 18.22, "B 1.60", 5.77, 1.1], [6.7, -1.87, 18.91, "N 2.19", 5.38, 0.8], [7.8, -2.44, 19.03, "N 2.71", 4.86, 1.21], [49.2, null, null, null, 3.87, 2.21], [131.7, null, null, null, 3.16, 2.85]]}}, "the_hardest_collision": {"about": "The step with the greatest force on the projectile, before anything had left. Its potential energy counts from the slab at rest and the projectile far away, and is a single point in each method on r²SCAN's structures.", "fs": 3.8, "depth_Å": -0.51, "nearest_atom": "B", "distance_Å": 0.54, "r²SCAN_force_eV_per_Å": 123.3, "the_projectile's_kinetic_energy_eV": 0.68, "potential_energy_eV": {"r²SCAN": 22.78, "r²SCAN+rVV10": 22.76, "PBEsol": 22.48, "RPBE": 22.8}, "the_methods'_spread": "0.32 eV, which is 1% of the impact's energy"}, "starting_structure": {"about": "36 atoms at and beneath the first contact, relaxed in r²SCAN. All places are in Cartesian Å, with x and y from the aim, and z from the host's top. The line of flight crosses x = y = 0 at z = 0.00.", "cell": [[18.754, -10.828, 0.0], [0.0, 21.655, 0.0], [0.0, 0.0, 14.0]], "r²SCAN_gap_on_these_k-points_eV": 5.44, "atoms": ["B -0.09 -0.03 0.00", "N 1.16 -0.76 0.00", "N -0.09 1.41 0.00", "N -1.34 -0.76 0.00", "B 2.41 -0.03 0.00", "B 1.16 2.13 0.00", "B 1.16 -2.20 0.00", "B -1.34 2.13 0.00", "B -1.34 -2.20 0.00", "B -2.59 -0.03 0.00", "N 2.41 1.41 0.00", "N -0.09 -2.92 0.00", "N -2.59 1.41 0.00", "N 3.66 -0.76 0.00", "N 1.16 3.58 0.00", "N 2.41 -2.92 0.00", "N -1.34 3.58 0.00", "N -2.59 -2.92 0.00", "N -3.84 -0.76 0.00", "B 3.66 2.13 0.00", "B 3.66 -2.20 0.00", "B -0.09 4.30 0.00", "B -0.09 -4.36 0.00", "B -3.84 2.13 0.00", "B -3.84 -2.20 0.00", "B 4.91 -0.03 0.00", "B 2.41 4.30 0.00", "B 2.41 -4.36 0.00", "B -2.59 4.30 0.00", "B -2.59 -4.36 0.00", "B -5.10 -0.03 0.00", "N 4.91 1.41 0.00", "N 3.66 3.58 0.00", "N 1.16 -5.09 0.00", "N -3.84 3.58 0.00", "N -1.34 -5.09 0.00"]}, "run_times": ["r²SCAN relaxation in VASP (150 atoms): 1,069 s on 32 vCPUs (AMD EPYC).", "single points of a free atom or molecule in VASP, in several spin states (r²SCAN) (1 atoms): 30 s on 16 vCPUs (AMD EPYC).", "a leg of a r²SCAN trajectory in VASP, 3 runs (151 atoms): 7,260 to 7,320 s each on 32 vCPUs (AMD EPYC).", "single points in VASP (r²SCAN, r²SCAN+rVV10, PBEsol, RPBE), 2 runs (150 to 151 atoms): 364 to 646 s each on 32 vCPUs (Intel Xeon).", "single points of a free atom or molecule in VASP, in several spin states (r²SCAN, r²SCAN+rVV10, PBEsol, RPBE) (1 atoms): 65 s on 16 vCPUs (AMD EPYC).", "r²SCAN single point in VASP, with Bader's charges by critic2 (150 atoms): 297 s on 32 vCPUs (Intel Xeon)."]}